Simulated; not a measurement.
{"series": "added X (13.0 per nm², or 2 for each (1×1) cell of the unreconstructed face), on bare AlN(10-10)", "what_changes": "the halogen X", "about": "These values are gathered from the members' own records, and the series may have further members that aren't given here. A pair of members is compared in the methods that have both. The methods disagree on it if two put it in opposite orders, each by more than any stated margin, and it's otherwise too close to tell if one is within that margin. Signs are counted likewise. A percentage is null where the mean size is within the margin. Agreement between methods doesn't show that they're right.", "quantities": [{"quantity": "the mean energy of 1/2 X₂(g) → X(surface), in eV", "methods_and_checks": ["r²SCAN+rVV10, on the lowest structures that a search on learned potentials and DFT's relaxations found. A mean or a change counts from the starting surface. RPBE, rev-vdW-DF2 and HSE06 are single points on the r²SCAN+rVV10 structures and lattice, and of those only rev-vdW-DF2 has dispersion. The cell keeps the untreated lattice, so a modified layer can be strained. Energies have no zero-point, thermal or spin–orbit terms, and none is a barrier. These values haven't been checked against measurements."], "members": [{"member": "F", "note": "Back bonds broken in the cell: 14. Added atoms that lie beneath a neighbour: 0. Atoms other than H, N, O, S and halogens that lie over 1.2 Å from the starting places that they best match: 3 Al (up to 3.9 Å; 3 lifted by over 1.5 Å, and at most 2.1). New bonds among the surface's own atoms: 3 N–N and 3 Al–N. DFT also reached a lower structure, which doesn't count, as N₂ had come off it. The lowest that doesn't count lies 0.17 eV a cell below this one (under 1% of the first reaction's size). Formed, and still on the surface: 1 N₃. Its own record lists a doubt.", "r²SCAN+rVV10": -4.13, "RPBE": -3.7, "rev-vdW-DF2": -3.92, "HSE06": -3.98}, {"member": "Cl", "note": "Back bonds broken in the cell: 16. Added atoms that lie beneath a neighbour: 0. Atoms other than H, N, O, S and halogens that lie over 1.2 Å from the starting places that they best match: 5 Al (up to 3.3 Å; 4 lifted by over 1.5 Å, and at most 2.4). New bonds among the surface's own atoms: 5 Al–N and 3 N–N. Formed, and still on the surface: 1 N₂ and 1 N₃.", "r²SCAN+rVV10": -1.56, "RPBE": -1.05, "rev-vdW-DF2": -1.41, "HSE06": -1.28}], "agreement": {"margin": 0.03, "all methods": {"on_each_member's_sign": {"agree": 2, "disagree": 0}, "on_each_pair's_order": {"agree": 1, "disagree": 0}}, "RPBE against r²SCAN+rVV10": {"on_each_member's_sign": {"agree": 2, "disagree": 0}, "on_each_pair's_order": {"agree": 1, "disagree": 0}, "mean_difference": 0.47, "mean_absolute_difference_as_percent_of_the_mean_size": 16.5, "mean_absolute_difference_in_changes_between_members_as_percent_of_their_mean_size": 3.1}, "rev-vdW-DF2 against r²SCAN+rVV10": {"on_each_member's_sign": {"agree": 2, "disagree": 0}, "on_each_pair's_order": {"agree": 1, "disagree": 0}, "mean_difference": 0.18, "mean_absolute_difference_as_percent_of_the_mean_size": 6.3, "mean_absolute_difference_in_changes_between_members_as_percent_of_their_mean_size": 2.3}, "HSE06 against r²SCAN+rVV10": {"on_each_member's_sign": {"agree": 2, "disagree": 0}, "on_each_pair's_order": {"agree": 1, "disagree": 0}, "mean_difference": 0.215, "mean_absolute_difference_as_percent_of_the_mean_size": 7.6, "mean_absolute_difference_in_changes_between_members_as_percent_of_their_mean_size": 5.1}}}, {"quantity": "the rise of the vacuum level over the slab's inside, in eV", "methods_and_checks": ["r²SCAN+rVV10, on the lowest structures that a search on learned potentials and DFT's relaxations found. A mean or a change counts from the starting surface. RPBE, rev-vdW-DF2 and HSE06 are single points on the r²SCAN+rVV10 structures and lattice, and of those only rev-vdW-DF2 has dispersion. The cell keeps the untreated lattice, so a modified layer can be strained. Energies have no zero-point, thermal or spin–orbit terms, and none is a barrier. These values haven't been checked against measurements. A rebuilt layer's shift of levels depends on the structure that its search ended in, which all the methods share. In 76 such layers a second search moved it by a mean 22% (0.24 eV) in r²SCAN+rVV10, and by up to 2 eV, with a change of sign. It moved 78 plain overlayers' shifts by a mean 4%, and seven of those by 0.05 to 0.5 eV."], "members": [{"member": "F", "note": "Its own record lists a doubt.", "r²SCAN+rVV10": 1.74, "RPBE": 1.74, "rev-vdW-DF2": 1.67, "HSE06": 1.9}, {"member": "Cl", "r²SCAN+rVV10": 2.08, "RPBE": 2.03, "rev-vdW-DF2": 1.9, "HSE06": 2.25}], "agreement": {"margin": 0.03, "all methods": {"on_each_member's_sign": {"agree": 2, "disagree": 0}, "on_each_pair's_order": {"agree": 1, "disagree": 0}}, "RPBE against r²SCAN+rVV10": {"on_each_member's_sign": {"agree": 2, "disagree": 0}, "on_each_pair's_order": {"agree": 1, "disagree": 0}, "mean_difference": -0.025, "mean_absolute_difference_as_percent_of_the_mean_size": 1.3, "mean_absolute_difference_in_changes_between_members_as_percent_of_their_mean_size": 14.7}, "rev-vdW-DF2 against r²SCAN+rVV10": {"on_each_member's_sign": {"agree": 2, "disagree": 0}, "on_each_pair's_order": {"agree": 1, "disagree": 0}, "mean_difference": -0.125, "mean_absolute_difference_as_percent_of_the_mean_size": 6.5, "mean_absolute_difference_in_changes_between_members_as_percent_of_their_mean_size": 32.4}, "HSE06 against r²SCAN+rVV10": {"on_each_member's_sign": {"agree": 2, "disagree": 0}, "on_each_pair's_order": {"agree": 1, "disagree": 0}, "mean_difference": 0.165, "mean_absolute_difference_as_percent_of_the_mean_size": 8.6, "mean_absolute_difference_in_changes_between_members_as_percent_of_their_mean_size": 2.9}}}, {"quantity": "the energy to take off AlX₃(g), in eV", "methods_and_checks": ["r²SCAN+rVV10. Each value is one local removal from the lowest structure that a search found, with ligands from within 5 Å. What stays behind was only relaxed, so a value is an upper bound, and can jump by several eV between members with the atom that was within reach and how well its hole heals. All the methods share those structures, so their agreement doesn't make such a jump a trend in etching. None has been checked against a measurement. RPBE, rev-vdW-DF2 and HSE06 are single points on the r²SCAN+rVV10 structures and lattice, and of those only rev-vdW-DF2 has dispersion. The cell keeps the untreated lattice, so a modified layer can be strained. Energies have no zero-point, thermal or spin–orbit terms, and none is a barrier."], "members": [{"member": "F", "note": "Bonds cut: 1 Al–N and 4 Al–F. It had 3 of its 3 ligands, but by the net change it left 1 of those behind, and took 1 from other atoms. With the rest in its lowest known form it would be 3.85 eV in r²SCAN+rVV10, by a run with a doubt. Its own record lists a doubt.", "r²SCAN+rVV10": 4.04, "RPBE": 2.41, "rev-vdW-DF2": 3.44, "HSE06": 3.34}, {"member": "Cl", "note": "Bonds cut: 1 Al–N and 3 Al–Cl. It had 3 of its 3 ligands, but by the net change it left 1 of those behind, and took 1 from other atoms.", "r²SCAN+rVV10": 1.53, "RPBE": -1.03, "rev-vdW-DF2": 1.26, "HSE06": 0.36}], "agreement": {"margin": 0.03, "all methods": {"on_each_member's_sign": {"agree": 1, "disagree": 1}, "on_each_pair's_order": {"agree": 1, "disagree": 0}}, "RPBE against r²SCAN+rVV10": {"on_each_member's_sign": {"agree": 1, "disagree": 1}, "on_each_pair's_order": {"agree": 1, "disagree": 0}, "mean_difference": -2.09, "mean_absolute_difference_as_percent_of_the_mean_size": 75.2, "mean_absolute_difference_in_changes_between_members_as_percent_of_their_mean_size": 37.1}, "rev-vdW-DF2 against r²SCAN+rVV10": {"on_each_member's_sign": {"agree": 2, "disagree": 0}, "on_each_pair's_order": {"agree": 1, "disagree": 0}, "mean_difference": -0.435, "mean_absolute_difference_as_percent_of_the_mean_size": 15.6, "mean_absolute_difference_in_changes_between_members_as_percent_of_their_mean_size": 13.1}, "HSE06 against r²SCAN+rVV10": {"on_each_member's_sign": {"agree": 2, "disagree": 0}, "on_each_pair's_order": {"agree": 1, "disagree": 0}, "mean_difference": -0.935, "mean_absolute_difference_as_percent_of_the_mean_size": 33.6, "mean_absolute_difference_in_changes_between_members_as_percent_of_their_mean_size": 18.7}}}]}